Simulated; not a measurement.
{"material": "P3₁21 Te(10-10) on P4₂/mnm FeGa₃(101)", "family": "junctions of semiconductors and insulators", "design": {"substrate": "FeGa3", "film": "Te", "fit": 1}, "method": "One abrupt interface between two stoichiometric slabs in vacuum, at 0 K, with the film strained to the substrate. Indices are on the axes of each space group's standard setting. Each crystal was relaxed beforehand in r²SCAN+rVV10 in VASP. The learned potential PET-MAD ranked its faces and endings, and with D3 chose the arrangement, and but for magnetic metals and some other magnets set the film's thinning and inner displacements and each slab's far face, which DFT holds as they are. r²SCAN+rVV10 in our DFT code (PAW, 480 eV, dipole correction) relaxed up to 6 Å on each side of the interface, and the same atoms of each slab alone, for up to three pairs of endings. The values are those of the pair with the highest work of separation less the cost of its two cuts, which is the potential's less what the bare slabs gain in DFT. That pair's bare substrate is then looked up in a table, made once beforehand, of the slabs that this library's calculations relaxed for the same cut of that face. The lowest in the same cell and on the same k-mesh is taken, unless one on another mesh, or in a smaller cell that tiles this one, is clearly lower. Any with more paired anions is passed over. The table's slab is run as it stands, in this cell and on this k-mesh, and here it's 0.22 J/m² lower than the search's own. So the work of separation, the substrate's bare levels and the dipole are that slab's. The bare film is the search's own, and may not be its lowest. The field that carries the joined cell's band edges to the interface is still fitted with the search's own slab. Band edges are those of the unstrained bulk crystals in HSE06, plus any spin–orbit shift, lined up by the atoms' potentials in each slab's middle, and followed to the interface along any field there. The spin–orbit shifts of Te are HSE06's own, on that build. They're how far the whole zone's edges move, against the mean potential, when the coupling is turned on. The spin–orbit shifts of FeGa₃ are from r²SCAN in VASP.", "check_against_measurements": {"summary": "The valence offsets were compared with published measurements on 103 pairs, whatever face was measured, and the conduction offsets on 40, many of them derived from measured gaps. They were 0.91 and 0.93 eV off (root mean square). Half of the valence offsets were within 0.38 eV, but 19 missed by over 1 eV, and the worst by 3.9 eV. Sorted afterwards, those with a face that is said to be made neutral by a partly filled plane, or with a warning of a field, did no better than predicting no change, and those with a gap of over 6 eV were about 1.2 eV off. The work and the dipole are unchecked. About a fifth of the library was added after this comparison: most of its magnets, ordered alloys and semimetals, every crystal of over 24 atoms, and those with Pr, Nd or a noble gas.", "properties": {"valence offset": {"bar": "missed, with a mean error in a change of 0.92 eV, against a bar of 0.35 and 1.76 for predicting no change", "least_change_taken_as_resolved": "0.95 eV"}, "conduction offset": {"bar": "missed, with a mean error in a change of 0.70 eV, against a bar of 0.35 and 1.42 for predicting no change", "least_change_taken_as_resolved": "0.95 eV"}}}, "warnings": ["Nothing tests how far the two crystals would react in time, or whether this interface could be grown. Other faces, endings or oxygen contents can give very different values."], "caution": "Some of these results are doubtful; see the notes after them.", "substrate": {"formula": "FeGa3", "space_group": "P4_2/mnm", "lattice_lengths_A": [6.168, 6.168, 6.461], "face": "(101)", "cells_in_the_ending": 1, "outer_planes_before_relaxing": "Ga, Ga₂ at 0.5 Å, Fe₂ at 1.5 Å, Ga₂ at 1.9 Å (the cut goes through a plane of Ga₂, and leaves it partly filled, with Ga)", "on_the_relaxed_bare_face": "each element's outermost atom lies at a depth of 0.0 Å for Ga and 1.6 Å for Fe", "hse06_gap_eV": 0.9, "r2scan_rvv10_gap_without_spin_orbit_coupling_eV": 0.58, "spin_orbit_coupling_included": true, "bare_ionisation_energy_eV": 4.9, "bare_electron_affinity_eV": 4.0}, "film": {"formula": "Te", "space_group": "P3_121", "lattice_lengths_A": [4.467, 4.467, 5.95], "face": "(10-10)", "cells_in_the_ending": 1, "outer_planes_before_relaxing": "Te, Te at 1.0 Å, Te at 2.1 Å", "note": "The lattice lengths are the unstrained crystal's, and the bare levels the strained film's.", "hse06_gap_eV": 0.36, "r2scan_rvv10_gap_without_spin_orbit_coupling_eV": 0.34, "spin_orbit_coupling_included": true, "bare_ionisation_energy_eV": 4.71, "bare_electron_affinity_eV": 4.35}, "fit": "2 cells of Te(10-10) on 1 of FeGa₃(101), with [0001] along [010], in 55.1 Å² and 116 atoms; the film is strained by +3.6% and +0.0% in the plane and −2.8% along its normal", "values": {"valence_offset_eV": 0.39, "conduction_offset_eV": -0.15, "work_of_separation_J_per_m2": 1.5, "shortest_distance_across_A": 2.35, "interface_dipole_eV": 0.19, "alignment": "straddling (type I), with the lower conduction edge in Te and the higher valence edge in Te"}, "standard_errors": {"valence_offset_eV": 0.22, "conduction_offset_eV": 0.22, "work_of_separation_J_per_m2": 0.11, "shortest_distance_across_A": 0.12, "interface_dipole_eV": 0.29}, "definitions": {"valence_offset_eV": "The film's valence edge less the substrate's.", "conduction_offset_eV": "The film's conduction edge less the substrate's.", "work_of_separation_J_per_m2": "The energy to part the interface into two relaxed slabs, with the film still strained.", "shortest_distance_across_A": "The shortest distance between an atom of the substrate and one of the film.", "interface_dipole_eV": "How far joining raises the film's levels against the substrate's, from where a common vacuum level puts them.", "standard_errors": "Rough allowances for tied endings or joined cells, a field in a slab, charge in r²SCAN's bands or a semimetal's gap on the k-mesh. They aren't statistical, and leave out the method's own error."}, "search": ["the learned potential PET-MAD, with D3's dispersion, relaxed 96 placings of 3 pairs of endings, and has a work of separation of 1.68 J/m² for this one, against its own bare slabs", "FeGa₃ ends, before relaxing and in one cell of its face, in Ga, Ga₂ at 0.5 Å, Fe₂ at 1.5 Å, Ga₂ at 1.9 Å (the cut goes through a plane of Ga₂, and leaves it partly filled, with Ga)", "Te ends, before relaxing and in one cell of its face, in Te, Te at 1.0 Å, Te at 2.1 Å", "Te is chiral, and the search may have laid it in either hand"], "other_endings": ["with FeGa₃ ending in Ga, Ga₂ at 0.4 Å, Fe₂ at 0.7 Å, Ga₂ at 1.7 Å (the cut goes through a plane of Ga₂, and leaves it partly filled, with Ga), the search's own cells rank 0.08 J/m² behind in the same DFT, and that pair was taken no further", "with FeGa₃ ending in Ga, Ga at 0.5 Å, Ga at 1.0 Å, Fe₂ at 2.0 Å (the cut goes through a plane of Ga₂, and leaves it partly filled, with Ga), the search's own cells rank 0.19 J/m² behind in the same DFT, and that pair was taken no further", "another pair of endings ties with the first, in this ranking or in the potential's alone, so its values could have come first"], "bonding": "shortest distance across 2.35 Å (Te–Fe, the film's atom first); contacts within 1.17 times their covalent radii and 0.7 Å of both atoms' shortest: Te–Fe 3.6 per nm² at 2.35–2.69 Å, Te–Ga 18.2 per nm² at 2.63–3.01 Å", "structure": {"cell_A": [[6.168, 0.0, 0.0], [0.0, 8.932, 0.0], [0.0, 0.0, 57.6]], "symbols": "Ga Ga Ga Fe Fe Ga Ga Ga Ga Ga Ga Fe Fe Ga Ga Ga Ga Ga Ga Fe Fe Ga Ga Ga Ga Ga Ga Fe Fe Ga Ga Ga Ga Ga Ga Fe Fe Ga Ga Ga Ga Ga Ga Fe Fe Ga Ga Ga Ga Ga Ga Fe Fe Ga Ga Ga Ga Ga Ga Fe Fe Ga Ga Ga Ga Ga Ga Fe Fe Ga Ga Ga Ga Ga Ga Fe Fe Ga Ga Ga Te Te Te Te Te Te Te Te Te Te Te Te Te Te Te Te Te Te Te Te Te Te Te Te Te Te Te Te Te Te Te Te Te Te Te Te", "substrate_atoms": 80, "positions_from_the_learned_potential_A": [[3.17, 2.81, 6.89], [3.97, 5.5, 7.11], [5.2, 1.16, 7.03], [0.87, 0.27, 8.28], [2.16, 4.58, 8.2], [0.86, 2.66, 8.42], [2.05, 7.11, 8.38], [3.06, 0.81, 8.85], [6.16, 5.36, 8.56], [5.24, 7.92, 9.12], [4.06, 3.53, 9.38], [5.2, 1.48, 9.59], [4.04, 5.96, 9.54], [2.05, 4.87, 10.58], [0.94, 0.35, 10.65], [3.09, 7.43, 11.06], [0.0, 2.96, 11.1], [4.03, 1.07, 11.57], [5.23, 5.56, 11.52], [0.97, 4.42, 12.63], [2.12, 8.89, 12.63], [0.96, 6.86, 12.96], [2.13, 2.39, 12.96], [3.08, 5.09, 13.32], [0.0, 0.62, 13.32], [5.21, 3.32, 13.69], [4.04, 7.79, 13.69], [5.2, 5.76, 14.02], [4.05, 1.29, 14.02], [2.13, 0.18, 15.07], [0.96, 4.64, 15.07], [3.08, 2.75, 15.56], [0.0, 7.22, 15.56], [4.04, 5.33, 16.04], [5.21, 0.86, 16.04], [0.97, 8.68, 17.09], [2.12, 4.21, 17.09], [0.96, 2.18, 17.42], [2.13, 6.65, 17.42], [3.08, 0.41, 17.79], [0.0, 4.88, 17.79], [5.21, 7.58, 18.15], [4.04, 3.11, 18.15], [5.2, 1.08, 18.48], [4.05, 5.55, 18.48], [2.13, 4.44, 19.54], [0.96, 8.9, 19.54], [3.08, 7.01, 20.02], [0.0, 2.54, 20.02], [4.04, 0.65, 20.5], [5.21, 5.12, 20.5], [0.97, 4.01, 21.55], [2.12, 8.47, 21.55], [0.96, 6.44, 21.88], [2.13, 1.98, 21.88], [3.08, 4.67, 22.25], [0.0, 0.21, 22.25], [5.21, 2.91, 22.61], [4.04, 7.37, 22.61], [5.2, 5.34, 22.95], [4.05, 0.87, 22.95], [2.12, 8.67, 23.99], [0.94, 4.2, 24.02], [3.03, 2.32, 24.49], [0.04, 6.79, 24.47], [4.04, 4.95, 24.93], [5.24, 0.48, 24.94], [0.96, 8.26, 26.01], [2.11, 3.82, 26.04], [0.89, 1.82, 26.47], [2.16, 6.27, 26.41], [3.09, 8.91, 26.63], [0.06, 4.5, 26.86], [5.13, 7.18, 26.96], [4.22, 2.74, 26.96], [5.17, 0.66, 27.44], [4.07, 5.11, 27.32], [2.32, 3.83, 28.43], [0.96, 8.37, 28.36], [5.9, 1.29, 29.68], [5.31, 6.53, 50.71], [1.2, 4.87, 49.85], [3.24, 6.6, 48.77], [5.32, 4.37, 46.94], [1.21, 7.11, 45.97], [3.27, 4.36, 44.96], [5.33, 6.6, 43.2], [1.21, 4.87, 42.21], [3.27, 6.6, 41.21], [5.33, 4.36, 39.44], [1.21, 7.11, 38.45], [3.27, 4.36, 37.45], [5.33, 6.6, 35.69], [1.21, 4.87, 34.69], [3.21, 6.61, 33.66], [4.88, 4.56, 31.89], [1.29, 7.09, 30.65], [4.07, 6.05, 29.52], [5.31, 2.06, 50.71], [1.2, 0.41, 49.85], [3.24, 2.13, 48.77], [5.32, 8.83, 46.94], [1.21, 2.64, 45.97], [3.27, 8.83, 44.96], [5.33, 2.13, 43.2], [1.21, 0.41, 42.21], [3.27, 2.13, 41.21], [5.33, 8.83, 39.44], [1.21, 2.64, 38.45], [3.27, 8.83, 37.45], [5.33, 2.13, 35.69], [1.21, 0.41, 34.69], [3.26, 2.08, 33.67], [5.49, 8.72, 31.87], [1.0, 3.34, 30.71], [3.28, 1.19, 29.27]], "relaxed_positions_A": [[3.17, 2.81, 6.89], [3.97, 5.5, 7.11], [5.2, 1.16, 7.03], [0.87, 0.27, 8.28], [2.16, 4.58, 8.2], [0.86, 2.66, 8.42], [2.05, 7.11, 8.38], [3.06, 0.81, 8.85], [6.16, 5.36, 8.56], [5.24, 7.92, 9.12], [4.06, 3.53, 9.38], [5.2, 1.48, 9.59], [4.04, 5.96, 9.54], [2.05, 4.87, 10.58], [0.94, 0.35, 10.65], [3.09, 7.43, 11.06], [0.0, 2.96, 11.1], [4.03, 1.07, 11.57], [5.23, 5.56, 11.52], [0.97, 4.42, 12.63], [2.12, 8.89, 12.63], [0.96, 6.86, 12.96], [2.13, 2.39, 12.96], [3.08, 5.09, 13.32], [0.0, 0.62, 13.32], [5.21, 3.32, 13.69], [4.04, 7.79, 13.69], [5.2, 5.76, 14.02], [4.05, 1.29, 14.02], [2.13, 0.18, 15.07], [0.96, 4.64, 15.07], [3.08, 2.75, 15.56], [0.0, 7.22, 15.56], [4.04, 5.33, 16.04], [5.21, 0.86, 16.04], [0.97, 8.68, 17.09], [2.12, 4.21, 17.09], [0.96, 2.18, 17.42], [2.13, 6.65, 17.42], [3.08, 0.41, 17.79], [0.0, 4.88, 17.79], [5.21, 7.58, 18.15], [4.04, 3.11, 18.15], [5.2, 1.08, 18.48], [4.05, 5.55, 18.48], [2.13, 4.44, 19.54], [0.96, 8.9, 19.54], [3.08, 7.01, 20.02], [0.0, 2.54, 20.02], [4.04, 0.65, 20.5], [5.21, 5.12, 20.5], [0.97, 4.01, 21.55], [2.12, 8.47, 21.55], [0.96, 6.44, 21.88], [2.13, 1.98, 21.88], [3.08, 4.67, 22.25], [0.0, 0.21, 22.25], [5.21, 2.91, 22.61], [4.04, 7.37, 22.61], [5.2, 5.34, 22.95], [4.05, 0.87, 22.95], [2.11, 8.69, 23.98], [0.96, 4.23, 24.01], [3.03, 2.3, 24.51], [0.01, 6.77, 24.49], [4.05, 4.92, 24.94], [5.24, 0.47, 24.95], [0.96, 8.25, 26.0], [2.12, 3.81, 26.03], [0.93, 1.79, 26.46], [2.14, 6.23, 26.39], [3.09, 8.85, 26.64], [0.05, 4.45, 26.85], [5.14, 7.17, 26.96], [4.22, 2.73, 26.93], [5.18, 0.63, 27.43], [4.07, 5.1, 27.37], [2.34, 3.77, 28.43], [0.94, 8.38, 28.34], [5.93, 1.33, 29.65], [5.46, 6.49, 50.84], [1.35, 4.83, 49.97], [3.39, 6.55, 48.89], [5.47, 4.32, 47.07], [1.36, 7.06, 46.09], [3.42, 4.32, 45.09], [5.48, 6.55, 43.33], [1.36, 4.83, 42.33], [3.42, 6.55, 41.33], [5.48, 4.32, 39.57], [1.36, 7.06, 38.57], [3.42, 4.32, 37.57], [5.48, 6.55, 35.81], [1.36, 4.83, 34.81], [3.34, 6.56, 33.78], [4.92, 4.57, 31.96], [1.13, 7.02, 30.59], [4.21, 6.09, 29.5], [5.46, 2.02, 50.84], [1.35, 0.37, 49.97], [3.39, 2.09, 48.89], [5.47, 8.79, 47.07], [1.36, 2.6, 46.09], [3.42, 8.79, 45.09], [5.48, 2.09, 43.33], [1.36, 0.37, 42.33], [3.42, 2.09, 41.33], [5.48, 8.79, 39.57], [1.36, 2.6, 38.57], [3.42, 8.79, 37.57], [5.48, 2.09, 35.81], [1.36, 0.37, 34.81], [3.41, 2.05, 33.79], [5.59, 8.8, 31.89], [1.06, 3.34, 30.72], [3.26, 1.14, 29.24]], "largest_force_eV_per_A": 0.046}, "notes_on_the_results": {"warnings": ["Alone, the slab of FeGa₃ carries a field, by which its bare levels were moved 0.13 eV.", "Alone, the slab of FeGa₃ has states deep in its gap, as a face that isn't fully reconstructed does. Its bare levels, the dipole and the work may therefore be far from a real surface's, and so may the line-up where the crystals hardly bond.", "The joined cell has next to no gap in r²SCAN, so the offsets depend on how the states there are filled.", "The joined cell has rearranged, moving an atom of Te in Te by 2.0 Å, and another search could end elsewhere.", "The crystals have begun to react or mix, and the values include that. These atoms have lost at least half of their shortest bonds to their own crystal, and are bonded to the other: 1 Te of Te (from Te to Fe).", "Alone, the slab of FeGa₃ has rearranged, moving an atom of Ga by 2.7 Å. Its bare levels are that slab's, and the work is measured against it.", "The method joins the film to the table's slab again only where under 0.5 J/m² of work is left, so this joined cell is the search's own, and may not be the lowest. A lower one would have a higher work, and could have another line-up and dipole.", "The comparison with measurements had each search's own bare slabs and joined cell, so it doesn't test a work that is found this way.", "The comparison with measurements had no search of the whole zone, and took every spin–orbit shift from r²SCAN, so it doesn't test how the edges of Te are found here."]}, "run_times": ["structure search with the learned potential PET-MAD and D3 (116 atoms): 539 s on 16 vCPUs (AMD EPYC).", "r²SCAN+rVV10 potentials and edges of a bulk crystal in our DFT code, 2 runs (3 to 16 atoms): 4 to 7 s each on 16 vCPUs (AMD EPYC).", "HSE06 band edges of a bulk crystal in our DFT code (16 atoms): 9 s on 60 vCPUs (AMD EPYC).", "HSE06 band edges of a bulk crystal in our DFT code (3 atoms): 7 s on 16 vCPUs (AMD EPYC).", "r²SCAN+rVV10 relaxation of a slab in our DFT code, 7 runs (36 to 116 atoms): 140 to 539 s each on 16 vCPUs (AMD EPYC, Intel Xeon).", "r²SCAN+rVV10 single point of a slab in our DFT code, 7 runs (36 to 116 atoms): 51 to 677 s each on 16 vCPUs (AMD EPYC, Intel Xeon).", "r²SCAN+rVV10 single point of the table's slab in our DFT code (80 atoms): 129 s on 16 vCPUs (AMD EPYC).", "HSE06 band edges of FeGa₃, at listed points and over the zone, in our DFT code (16 atoms): 20 s on 16 vCPUs (AMD EPYC).", "HSE06 band edges of Te, at listed points and over the zone, in our DFT code (3 atoms): 18 s on 16 vCPUs (AMD EPYC).", "HSE06 band edges of Te over the zone, without and with spin–orbit coupling, each started from r²SCAN, in our DFT code (3 atoms): 130 s on 16 vCPUs (Intel Xeon)."]}